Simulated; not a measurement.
{"formula": "Y10RuAg3", "space_group": "P6_3/mmc", "property": "Bader charges", "method": {"name": "r²SCAN, with Bader's analysis of the density", "program": "our DFT code", "known_error": "In our tests on over 100 crystals, our DFT code's and VASP's mean charges of an element differed by 0.01 e in the median, and by about 0.3 e at most, in perchlorates, where our DFT code's match a calculation with all the electrons."}, "notes": ["A Bader charge is not an oxidation state: in a salt it's usually smaller, and in an alloy it also counts how the atoms share the space.", "Our own script averages the atoms' charges, and gives any maximum of the density on a bond between two like atoms of a non-metal or metalloid to those atoms.", "Electrons between the atoms, as in an electride, count as an atom's unless the density has a maximum there."], "caution": "Some of these results are doubtful; see the notes after them.", "values": {"mean_charges_e": {"Y": null, "Ru": -3.07, "Ag": -2.04}, "mean_basin_volumes_Å3": {"Y": 22.2, "Ru": 36.3, "Ag": 36.0}, "electrons_outside_the_atoms_per_formula_unit": null}, "structure": {"cell": {"a": 9.514, "c": 9.686}, "sites": [["Y", "2a", 0, 0, 0], ["Y", "6h", 0.5414, 0.0828, 0.25], ["Y", "12k", 0.2087, 0.4174, 0.0603], ["Ru", "2c", "1/3", "2/3", 0.25], ["Ag", "6h", 0.8842, 0.7684, 0.25]], "relaxed_in": "r²SCAN", "starting_structure": "a guess, made by putting other elements into another crystal's structure, and relaxing or resizing it with learned potentials"}, "ground_state": {"method": "r²SCAN", "program": "our DFT code", "energy_above_hull_meV_per_atom": 0, "magnetic_order": "ferromagnetic", "kind_of_order_is_decided_in_this_method": false}, "notes_on_the_results": {"notes": ["The density has maxima away from the nuclei, whose 1.29 electrons per formula unit belong to no atom.", "Some are so faint that a small change of the density could remove them. Y has +1.05 e with them and about +0.92 without, so its charge is not settled.", "The basins leave out 3% of the cell, where the density is under 0.001 electrons per bohr³ or belongs to no atom.", "The remaining notes are on the crystal's structure and ground state.", "The magnetic order is undecided, since the lowest states are too close to rank with confidence. DFT often gives a metal weak moments that the real one lacks, so this one's may not be real."]}, "run_times": {"this_property": ["Our DFT code, r²SCAN single point with Bader charges (28 atoms, 135 k-points, spin-polarised): 2.2 min on 16 vCPUs (Intel Xeon)."]}}